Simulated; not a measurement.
{"property": "local vibrational modes of a defect", "host": "monoclinic HfO₂", "formula": "HfO2", "defect": "S on a site of O paired with an interstitial H", "symbol": "S_O–H_i", "charge": "-1", "space_group_of_the_host": "P2_1/c", "series": ["Local modes of an interstitial H paired with another defect, in monoclinic HfO₂", "Local modes of S_O–H_i in monoclinic HfO₂, by charge", "Local modes of S_O–H_i(-1) across hosts"], "method": "Every value is calculated by DFT, and not measured, in the plane-wave PAW program VASP 6.6.1, and is in the meta-GGA r²SCAN unless it's under another method's name. The cell has 96 sites, on the lattice of r²SCAN in our DFT code, with one mean-value k-point, a cutoff of 500 eV and the PAW files H_GW, Hf_sv_GW, O_GW_new and S_GW. Its charge has a uniform background, and its forces no correction for that. Each run began with a rough one in PBEsol, from neutral atoms, whose mismatch in charge can set off a BRMIX warning there. The form and spin that it starts from were the lowest at this charge in HSE06, in a search of many sites, shapes and spins in our DFT code, on an earlier build, in which this charge is stable for some Fermi levels. That leaves out states whose carrier spreads into the host's bands. Such a search misses a lower form in about 4% of cases. r²SCAN relaxed that start, and moved the light atom (H#1) by ±0.02 Å along three axes. The other force constants began as the perfect supercell's in r²SCAN, with guessed springs for new bonds. Those that a local mode needs were then calculated, by further moves along it, until at least 95% of it lay along calculated moves. That analysis is by our own code. To compare methods, the screened hybrid HSE06 and the GGAs PBEsol and RPBE were each set to relax the defect in that cell, and to move it there along the highest of those modes, up to three (only the highest of a degenerate set), allowing for a small change in their shape. All keep that one lattice. Each method's own would change its values. There is no dispersion term, spin–orbit coupling, temperature or zero-point expansion of the lattice.", "lab_check": "For modes of H, r²SCAN passed a check against 43 measured lines, mostly stretches, in Si, Ge, III–V and II–VI compounds and oxides. Taking the anharmonic fundamental where one is given, it was 3.3% off on average and 12% at worst, and its changes between defects in one host were 15% off, with the right sign in all 61 that were over 3%. Ten of those stretches have only a harmonic value, which was 5% too high on average. With the same anharmonic shifts, HSE06 was about 4% off (mostly too high), PBEsol 6% (mostly too low) and RPBE 3%. Over both H and heavier atoms, 45 isotope shifts were 4.6% off. Most of the measured lines were read in abstracts, reviews and tables, and no mode in a gap of the host's bands was among them.", "known_error": "In 95 defects in oxides, nitrides and other crystals with wide gaps, a cell of about twice this size changed local modes by 0.5% on average and 2.6% at most, but for one that relaxed otherwise. A 2×2×2 k-mesh changed those of about 120 defects by 0.2% on average and 3% at most. Harder PAW files at 950 eV changed 115 defects' modes by 0.5% on average and 7% at most. Moving every atom changed three defects' by at most 0.2%. A mode near a band's edge can count as local in one cell and not in another, and one can be missed if it's weakly localised, above all in a gap, or if it lies mostly on a displaced neighbour. Under 1,000 cm⁻¹ HSE06's values, which come from its forces, are now and then rough. ", "definitions": "A local mode here lies outside the perfect crystal's phonon bands (over 1% above their top, or in a gap and 2.5% clear of them), and has at least 30% of its kinetic energy on the light atoms and their neighbours. The defect's other atoms may have modes of their own, which are given apart, and only where they were calculated and lie over 2% above the bands. The point group is that of the atoms within about 3 Å of the defect, to 0.05 Å. Modes that it makes degenerate are given as one, at their mean, since the cell's shape and its k-points can split them, and can lower the point group too. Wavenumbers are harmonic unless they're called anharmonic, and are for each element's commonest isotope. Whether a mode shows in infrared absorption or Raman scattering isn't calculated. A light atom's force constants and own wavenumbers are with every other atom held, along its three principal axes, and aren't lines of a spectrum. Its quartiles are those of the wavenumbers among which its kinetic energy along that axis is shared once all atoms move. Inside the host's bands these are rough, since they rest mostly on the perfect crystal's force constants, and are no sharp lines. A small v is a vacancy.", "notes": ["In its shape's description a list of an atom's neighbours stops at twelve, so more can lie within its range of lengths."], "structure_in_r²SCAN": {"shape": "One S lies 0.97 Å from a 3-fold site of O, with 4 Hf at 2.38 to 2.78 Å, 1 H at 2.47 Å and 7 O at 2.62 to 2.91 Å. One H lies between the sites, with 2 Hf at 1.91 to 2.05 Å and 2 O at 2.17 to 2.28 Å. Those two atoms are 2.47 Å apart.", "point_group": "C1", "atoms_Å": {"H#1": "0.000 0.000 0.000", "Hf#2": "-0.890 0.398 1.646", "Hf#3": "-0.355 -1.815 -0.874", "O#4": "0.956 -0.581 -1.857", "O#5": "-2.122 -0.823 0.026", "S#6": "0.027 -1.799 1.696"}, "largest_force_left_eV/Å": 0.005}, "electrons_in_r²SCAN": {"net_spin_μB": 0, "least_gap_within_one_spin_at_the_k_point_eV": 3.4, "energies_of_other_net_spins_above_it_unrelaxed_eV": {"2 μB": 3.51}}, "top_of_the_host's_phonon_bands_in_r²SCAN": "820 cm⁻¹, from the force constants of a perfect cell of 144 sites. Those lack the long-range field of the longest longitudinal optical waves, which may lie higher, or in a gap. Without that field a gap among the optical bands can also close, and a mode in it then isn't listed.", "local_modes": [{"r²SCAN_wavenumber_cm⁻¹": 1613, "degeneracy": 1, "lies": "97% above the host's phonon bands", "shares_of_its_kinetic_energy": {"H#1": 0.98}, "moves_for_a_longest_of_1": {"H#1": "-0.51 0.19 0.84"}, "changes_of_bonds_with_those_moves": {"H#1–Hf#2": -1.0, "H#1–Hf#3": 0.44, "H#1–O#4": 1.02, "H#1–O#5": -0.42}, "isotopes_in_r²SCAN": [{"change": "D in place of H at H#1", "wavenumber_cm⁻¹": 1151, "shift_cm⁻¹": -462.5, "ratio_of_H's_to_D's": 1.402}], "by_method_cm⁻¹": {"r²SCAN": 1613, "HSE06": 1614, "PBEsol": 1580, "RPBE": 1628}, "methods'_range_as_%_of_their_mean": 2.9}, {"r²SCAN_wavenumber_cm⁻¹": 1207, "degeneracy": 1, "lies": "47% above the host's phonon bands", "shares_of_its_kinetic_energy": {"H#1": 0.97}, "moves_for_a_longest_of_1": {"H#1": "0.40 0.91 0.03"}, "changes_of_bonds_with_those_moves": {"H#1–Hf#3": 0.9, "H#1–O#5": 0.73}, "isotopes_in_r²SCAN": [{"change": "D in place of H at H#1", "wavenumber_cm⁻¹": 871, "shift_cm⁻¹": -336.0, "ratio_of_H's_to_D's": 1.386}], "by_method_cm⁻¹": {"r²SCAN": 1207, "HSE06": 1203, "PBEsol": 1175, "RPBE": 1216}, "methods'_range_as_%_of_their_mean": 3.4}, {"r²SCAN_wavenumber_cm⁻¹": 944, "degeneracy": 1, "lies": "15% above the host's phonon bands", "shares_of_its_kinetic_energy": {"H#1": 0.89, "O#5": 0.06}, "moves_for_a_longest_of_1": {"H#1": "0.75 -0.37 0.54", "O#5": "-0.05 -0.04 0.03"}, "changes_of_bonds_with_those_moves": {"H#1–O#5": 0.62}, "isotopes_in_r²SCAN": [{"change": "D in place of H at H#1", "no_value": "It then mixes with other modes, or no longer counts as local."}, {"change": "¹⁸O in place of ¹⁶O at O#5", "wavenumber_cm⁻¹": 941, "shift_cm⁻¹": -3.3}], "by_method_cm⁻¹": {"r²SCAN": 944, "HSE06": 939, "PBEsol": 883, "RPBE": 907}, "methods'_range_as_%_of_their_mean": 6.7}], "light_atoms_in_r²SCAN": [{"atom": "H#1", "neighbours_Å": {"Hf#2": 1.913, "Hf#3": 2.045, "O#4": 2.168, "O#5": 2.276}, "principal_axes": [{"axis": "-0.51 0.19 0.84", "force_constant_eV/Å²": 9.51, "own_wavenumber_cm⁻¹": 1602, "quartiles_cm⁻¹": [1610, 1610, 1610]}, {"axis": "0.38 0.92 0.03", "force_constant_eV/Å²": 5.27, "own_wavenumber_cm⁻¹": 1192, "quartiles_cm⁻¹": [1210, 1210, 1210]}, {"axis": "0.77 -0.33 0.55", "force_constant_eV/Å²": 3.03, "own_wavenumber_cm⁻¹": 904, "quartiles_cm⁻¹": [940, 940, 940]}], "harmonic_zero_point_energy_saved_by_D_meV": 66}], "bonds_by_method_Å": {"H#1–Hf#2": {"r²SCAN": 1.913, "HSE06": 1.914, "PBEsol": 1.924, "RPBE": 1.915}}, "host_crystal": {"primitive_cell_Å": ["5.1136 0.0000 -0.0068", "0.0000 5.1816 0.0000", "-0.8647 0.0000 5.2237"], "supercell_matrices": {"96 sites": [[0, 0, -2], [2, 0, 1], [-1, -2, 0]]}}, "run_times": ["r²SCAN relaxation, force constants and local modes, in VASP, in the small cell (97 atoms): 3,083 s on 16 vCPUs (AMD EPYC).", "HSE06 relaxation and displacements, in VASP, in the small cell (97 atoms): 4,736 s on 32 vCPUs (AMD EPYC).", "PBEsol relaxation and displacements, in VASP, in the small cell (97 atoms): 1,250 s on 16 vCPUs (AMD EPYC).", "RPBE relaxation and displacements, in VASP, in the small cell (97 atoms): 963 s on 16 vCPUs (AMD EPYC).", "r²SCAN single point at another spin, in VASP, in the small cell (97 atoms): 203 s on 32 vCPUs (Intel Xeon)."]}